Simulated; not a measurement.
{"formula": "FrNaHgF6", "space_group": "P312", "property": "Bader charges", "method": {"name": "r²SCAN, with Bader's analysis of the density", "program": "our DFT code", "known_error": "In our tests on over 100 crystals, our DFT code's and VASP's mean charges of an element differed by 0.01 e in the median, and by about 0.3 e at most, in perchlorates, where our DFT code's match a calculation with all the electrons."}, "notes": ["A Bader charge is not an oxidation state: in a salt it's usually smaller, and in an alloy it also counts how the atoms share the space.", "Our own script averages the atoms' charges, and gives any maximum of the density on a bond between two like atoms of a non-metal or metalloid to those atoms.", "The values leave out spin–orbit coupling.", "The remaining notes are on the crystal's structure and ground state.", "Nearly all the compounds of Fr from which the hull is built are copies of like elements' compounds, so a missing competing phase is likelier than usual.", "The gap of a halide in r²SCAN is typically 25 to 35% too narrow, by our tests.", "With spin–orbit coupling a gap in r²SCAN is usually too narrow, so it needn't be nearer the real one than the gap without.", "r²SCAN can choose the wrong magnetic order, or give one to a crystal that really has none."], "values": {"mean_charges_e": {"Fr": 0.98, "Na": 0.91, "Hg": 1.8, "F": -0.61}, "mean_basin_volumes_Å3": {"Fr": 42.3, "Na": 8.4, "Hg": 14.3, "F": 18.0}}, "structure": {"cell": {"a": 5.871, "c": 6.554}, "sites": [["Fr", "1a", 0, 0, 0], ["Na", "1d", "1/3", "2/3", 0.5], ["Hg", "1f", "2/3", "1/3", 0.5], ["F", "6l", 0.3879, 0.0288, 0.6792]], "relaxed_in": "r²SCAN", "starting_structure": "a guess, made by putting other elements into another crystal's structure, with its cell estimated from like compounds, by learned potentials and a fit to DFT's volumes"}, "ground_state": {"method": "r²SCAN", "program": "our DFT code", "energy_above_hull_meV_per_atom": 22, "magnetic_order": "antiferromagnetic"}, "notes_on_the_results": {"notes": ["The basins leave out 12% of the cell, where the density is under 0.001 electrons per bohr³."]}, "run_times": {"this_property": ["Our DFT code, r²SCAN single point with Bader charges (18 atoms, 147 k-points, spin-polarised): 29 s on 16 vCPUs (Intel Xeon)."]}}